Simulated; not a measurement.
{"formula": "Fr2Tl3Br5", "space_group": "C2/m", "property": "orbital make-up of the electronic states", "method": {"name": "r²SCAN+rVV10, with Löwdin's projections of the states", "program": "our DFT code", "known_error": "In our tests on 61 crystals, our DFT code and VASP agreed within 0.05 eV on a centre and 1 point on a share nine times in ten, but another choice of orbitals often changes a share by 10 to 60% of itself, and typically moves a centre by 0.1 eV, or by 0.3 for an early metal's d and 0.7 for a metal's p."}, "notes": ["Our DFT code projects the states on free atoms' orbitals, made orthogonal by Löwdin's method, and our own script averages over energy, so counts and shares are approximate.", "A shell's centre is the mean energy of the middle 80% of its filled states, over all its element's atoms, and its marks are the means around their 10% and 90% points. Its count includes its share of the bonds, so a formally empty shell has one too.", "Energies are from the valence-band top, and states are counted down to −17 eV. A shell may have gaps between its marks, so its centre is a mean and needn't be a level. Weight in a distant band can pull a mark far out, and the centre too.", "The shares of the highest filled and the lowest empty state are means over any states that are degenerate with them. Those within 0.3 eV can differ, since a flatter band nearby can outweigh that state.", "The rest of the states lies in shells that aren't named, such as most elements' outer s, or in no orbital, as between the atoms. Most metals' empty p shells aren't projected on, so their neighbours' counts and shares take in part of that weight.", "These states are calculated without spin–orbit coupling, which would split Br 4p and Tl 6p.", "The remaining notes are on the crystal's structure and ground state.", "Nearly all the compounds of Fr from which the hull is built are copies of like elements' compounds, so a missing competing phase is likelier than usual.", "Without spin–orbit coupling, the gap in r²SCAN+rVV10 of a halide of Tl or Pb is typically about 10% too narrow.", "With spin–orbit coupling a gap in r²SCAN+rVV10 is usually too narrow, so it needn't be nearer the real one than the gap without."], "structure": {"cell": {"a": 17.574, "b": 4.709, "c": 12.447, "beta": 126.47}, "sites": [["Fr", "4i", 0.1681, 0, 0.7667], ["Tl", "2a", 0, 0, 0], ["Tl", "4i", 0.3862, 0, 0.6286], ["Br", "2d", 0, 0.5, 0.5], ["Br", "4i", 0.203, 0, 0.3045], ["Br", "4i", 0.4085, 0, 0.0821]], "relaxed_in": "r²SCAN+rVV10", "starting_structure": "a guess, made by putting other elements into another crystal's structure, with its cell estimated from like compounds, by learned potentials and a fit to DFT's volumes"}, "values": {"filled_shells": {"Tl 6s": {"electrons_per_atom": 1.9, "centre_eV": -3.63, "lower_mark_eV": -4.7, "upper_mark_eV": -0.3}, "Tl 6p": {"electrons_per_atom": 0.8, "centre_eV": null, "lower_mark_eV": null, "upper_mark_eV": -1.3}, "Br 4p": {"electrons_per_atom": 5.5, "centre_eV": -1.46, "lower_mark_eV": -2.8, "upper_mark_eV": -0.5}}, "shares_within_0.3_eV_of_the_valence_band_top_percent": {"Br 4p": 70, "Tl 6s": 27, "Tl 6p": 1, "the rest": 2}, "shares_within_0.3_eV_of_the_conduction_band_bottom_percent": {"Tl 6p": 77, "Br 4p": 10, "Tl 6s": 1, "the rest": 12}, "shares_of_the_highest_filled_state_percent": {"Br 4p": 70, "Tl 6s": 28, "the rest": 2}, "shares_of_the_lowest_empty_state_percent": {"Tl 6p": 77, "Br 4p": 10, "the rest": 12}}, "ground_state": {"method": "r²SCAN+rVV10", "program": "our DFT code", "energy_above_hull_meV_per_atom": 55, "magnetic_order": "none"}, "notes_on_the_results": {"notes": ["Part of Tl 6p lies far down, among the s bands, which pull its lower mark down to −13.8 eV, and can pull its centre too, which comes out at −3.67 eV, so neither is given as a value."]}, "run_times": {"this_property": ["Our DFT code, r²SCAN+rVV10 single point with density of states (10 atoms, 6×6×6 k-mesh, 13×13×13 k-mesh for the density of states): 4.1 min on 16 vCPUs (Intel Xeon)."]}}